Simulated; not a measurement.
{"formula": "FrY5S8", "space_group": "C2/m", "property": "band gap", "method": {"name": "HSE06, without phonons or spin–orbit coupling, but for the values that name the coupling", "program": "dft", "known_error": "In our tests on 150 semiconductors to which it gave 1 to 4 eV, HSE06 missed the measured gap by 0.3 eV on average, and was up to about 1 eV too narrow in ionic ones."}, "notes": ["HSE06's band edges were sought on its k-mesh, at points where the ground state's bands lie at or near their edges, and where its own levels pointed to a narrower gap. So a place that symmetry doesn't fix is usually taken from those bands, and is only rough.", "The change that spin–orbit coupling makes to the gap is from HSE06 made self-consistent with it.", "Coordinates of k are in the reciprocal axes of the conventional cell.", "The remaining notes are on the crystal's structure and ground state.", "Nearly all the compounds of Fr from which the hull is built are copies of like elements' compounds, so a missing competing phase is likelier than usual."], "values": {"band_gap_eV": 3.09, "gap_type": "indirect", "valence_top_at": "Γ", "conduction_bottom_at": "zone-boundary point k = (1, 0, 0)", "least_direct_gap_eV": 3.21, "least_direct_gap_at": "near k = (0.73, 0, 0.1)", "band_gap_with_spin_orbit_eV": 3.06, "least_direct_gap_with_spin_orbit_eV": 3.2}, "structure": {"cell": {"a": 20.298, "b": 3.988, "c": 9.646, "beta": 103.56}, "sites": [["Fr", "2a", 0, 0, 0], ["Y", "2d", 0, 0.5, 0.5], ["Y", "4i", 0.1568, 0, 0.4491], ["Y", "4i", 0.2015, 0, 0.8408], ["S", "4i", 0.078, 0, 0.6459], ["S", "4i", 0.2725, 0, 0.3546], ["S", "4i", 0.3293, 0, 0.0032], ["S", "4i", 0.4169, 0, 0.6866]], "relaxed_in": "r²SCAN+rVV10", "starting_structure": "a guess, made by putting other elements into another crystal's structure, with its cell estimated from like compounds, by learned potentials and a fit to DFT's volumes"}, "ground_state": {"method": "r²SCAN+rVV10", "program": "dft", "energy_above_hull_meV_per_atom": 4, "band_gap_eV": 2.54, "band_gap_with_spin_orbit_eV": 2.51, "magnetic_order": "none"}, "run_times": {"this_property": ["HSE06 single point with band energies (14 atoms, 36 k-points, bands at 5 k-points): 37 s on 32 vCPUs (Intel Xeon).", "HSE06 single point with band energies (14 atoms, 15 k-points, bands at 2 k-points): 10 s on 16 vCPUs (AMD EPYC).", "HSE06+SOC single point with band energies (14 atoms, 15 k-points, bands at 2 k-points): 7.6 min on 32 vCPUs (Intel Xeon).", "Together these used 4.4 vCPU-hours."]}}